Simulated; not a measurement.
{"property": "local vibrational modes of a defect", "host": "β-Si₃N₄", "formula": "Si3N4", "defect": "N on a site of Si", "symbol": "N_Si", "charge": "-1", "space_group_of_the_host": "P6_3/m", "series": ["Local modes of an atom on a site of Si in β-Si₃N₄", "Local modes of N_Si in β-Si₃N₄, by charge", "Local modes of N_Si(-1) across hosts"], "method": "Every value is calculated by DFT, and not measured, in the plane-wave PAW program VASP 6.6.1, and is in the meta-GGA r²SCAN unless it's under another method's name. The cell has 84 sites, on the lattice of r²SCAN in our DFT code, with one mean-value k-point, a cutoff of 500 eV and the PAW files N_GW_new and Si. Its charge has a uniform background, and its forces no correction for that. Each run began with a rough one in PBEsol, from neutral atoms, whose mismatch in charge can set off a BRMIX warning there. The form and spin that it starts from were the lowest at this charge in HSE06, in a search of many sites, shapes and spins in our DFT code, in which this charge is stable for some Fermi levels. That leaves out states whose carrier spreads into the host's bands. Such a search misses a lower form in about 4% of cases. r²SCAN relaxed that start, and moved the light atom (N#1) by ±0.02 Å along three axes. The other force constants began as the perfect supercell's in r²SCAN, with guessed springs for new bonds. Those that a local mode needs were then calculated, by further moves along it, until at least 95% of it lay along calculated moves. That analysis is by our own code. To compare methods, the screened hybrid HSE06 and the GGAs PBEsol and RPBE were each set to relax the defect in that cell, and to move it there along the highest of those modes, up to three (only the highest of a degenerate set), allowing for a small change in their shape. All keep that one lattice. Each method's own would change its values. There is no dispersion term, spin–orbit coupling, temperature or zero-point expansion of the lattice.", "lab_check": "For modes of heavier atoms, r²SCAN passed a check against 45 measured lines in semiconductors, with none in an oxide. It found no mode for one. Its harmonic values of the rest were 2.0% off on average and 9% at worst, and its changes between defects in one host were 8% off, with the right sign in 269 of the 270 that were over 3%. HSE06 was about 2% off, and PBEsol and RPBE 3 to 4% too low. Over both H and heavier atoms, 45 isotope shifts were 4.6% off. Most of the measured lines were read in abstracts, reviews and tables, and no mode in a gap of the host's bands was among them.", "known_error": "In 95 defects in oxides, nitrides and other crystals with wide gaps, a cell of about twice this size changed local modes by 0.5% on average and 2.6% at most, but for one that relaxed otherwise. A 2×2×2 k-mesh changed those of about 120 defects by 0.2% on average and 3% at most. Harder PAW files at 950 eV changed 115 defects' modes by 0.5% on average and 7% at most. Moving every atom changed three defects' by at most 0.2%. A mode near a band's edge can count as local in one cell and not in another, and one can be missed if it's weakly localised, above all in a gap, or if it lies mostly on a displaced neighbour. Under 1,000 cm⁻¹ HSE06's values, which come from its forces, are now and then rough. ", "definitions": "A local mode here lies outside the perfect crystal's phonon bands (over 1% above their top, or in a gap and 2.5% clear of them), and has at least 30% of its kinetic energy on the light atoms and their neighbours. The defect's other atoms may have modes of their own, which are given apart, and only where they were calculated and lie over 2% above the bands. The point group is that of the atoms within about 3 Å of the defect, to 0.05 Å. Modes that it makes degenerate are given as one, at their mean, since the cell's shape and its k-points can split them, and can lower the point group too. Wavenumbers are harmonic unless they're called anharmonic, and are for each element's commonest isotope. Whether a mode shows in infrared absorption or Raman scattering isn't calculated. A light atom's force constants and own wavenumbers are with every other atom held, along its three principal axes, and aren't lines of a spectrum. Its quartiles are those of the wavenumbers among which its kinetic energy along that axis is shared once all atoms move. Inside the host's bands these are rough, since they rest mostly on the perfect crystal's force constants, and are no sharp lines. A small v is a vacancy.", "notes": ["The calculated moves show that the defect has a further mode above the host's bands, higher than any that is listed. It has no value here, as it lies mostly on other atoms, or wasn't calculated in full."], "structure_in_r²SCAN": {"shape": "One N lies between the sites, with 2 N at 1.33 to 1.37 Å. A 4-fold site of Si is empty, 1.24 Å from the N.", "point_group": "C1", "atoms_Å": {"N#1": "0.000 0.000 0.000", "N#2": "0.704 0.392 1.062", "N#3": "-0.307 -1.329 -0.146", "Si#4": "-1.141 -2.028 1.245"}, "largest_force_left_eV/Å": 0.006}, "electrons_in_r²SCAN": {"net_spin_μB": 0, "least_gap_within_one_spin_at_the_k_point_eV": 1.35, "energies_of_other_net_spins_above_it_unrelaxed_eV": {"2 μB": 1.26}}, "top_of_the_host's_phonon_bands_in_r²SCAN": "1121 cm⁻¹, from the force constants of a perfect cell of 168 sites. Those lack the long-range field of the longest longitudinal optical waves, which may lie higher, or in a gap. Without that field a gap among the optical bands can also close, and a mode in it then isn't listed.", "local_modes": [{"r²SCAN_wavenumber_cm⁻¹": 1133, "degeneracy": 1, "lies": "1% above the host's phonon bands, but so near them that the longest longitudinal optical waves, which the cell lacks, may reach it", "motion": "It mainly stretches N#2–N#1.", "shares_of_its_kinetic_energy": {"N#1": 0.34, "N#2": 0.29}, "moves_for_a_longest_of_1": {"N#1": "-0.51 -0.34 -0.79", "N#2": "0.45 0.10 0.81", "N#3": "0.05 0.10 0.19", "Si#4": "-0.02 -0.05 -0.13"}, "changes_of_bonds_with_those_moves": {"N#1–N#2": 1.91, "N#1–N#3": -0.66}, "direction_of_N#1's_move": "38° from the c axis", "isotopes_in_r²SCAN": [{"change": "¹⁵N in place of ¹⁴N at N#1", "no_value": "It then mixes with other modes, or no longer counts as local."}, {"change": "¹⁵N in place of ¹⁴N at N#2", "no_value": "It then mixes with other modes, or no longer counts as local."}], "by_method_cm⁻¹": {"r²SCAN": 1133, "HSE06": 1249, "PBEsol": 1132, "RPBE": 1105}, "methods'_range_as_%_of_their_mean": 12.4}, {"r²SCAN_wavenumber_cm⁻¹": 801, "degeneracy": 1, "lies": "in the gap between the host's phonon bands, from 735 to 854 cm⁻¹", "motion": "It's mostly a motion of other atoms, with under a tenth of its kinetic energy on N#1.", "shares_of_its_kinetic_energy": {"N#3": 0.43, "N#2": 0.17, "Si#4": 0.14, "N#1": 0.06}, "moves_for_a_longest_of_1": {"N#1": "-0.06 0.35 0.05", "N#2": "0.05 -0.51 0.35", "N#3": "0.36 0.16 -0.92", "Si#4": "-0.21 -0.12 0.33"}, "changes_of_bonds_with_those_moves": {"N#1–N#3": 0.2}, "isotopes_in_r²SCAN": [{"change": "¹⁵N in place of ¹⁴N at N#1", "wavenumber_cm⁻¹": 799, "shift_cm⁻¹": -1.6}, {"change": "¹⁵N in place of ¹⁴N at N#3", "wavenumber_cm⁻¹": 789, "shift_cm⁻¹": -12.2}], "by_method_cm⁻¹": {"r²SCAN": 801, "HSE06": 802, "PBEsol": 789, "RPBE": 798}, "methods'_range_as_%_of_their_mean": 1.6}], "light_atoms_in_r²SCAN": [{"atom": "N#1", "neighbours_Å": {"N#2": 1.333, "N#3": 1.371}, "angle_between_them_°": 119, "principal_axes": [{"axis": "0.47 0.72 0.52", "force_constant_eV/Å²": 39.6, "own_wavenumber_cm⁻¹": 877, "quartiles_cm⁻¹": [470, 980, 1130]}, {"axis": "-0.20 0.66 -0.73", "force_constant_eV/Å²": 31.4, "own_wavenumber_cm⁻¹": 780, "quartiles_cm⁻¹": [440, 680, 1050]}, {"axis": "0.86 -0.23 -0.45", "force_constant_eV/Å²": 11.2, "own_wavenumber_cm⁻¹": 467, "quartiles_cm⁻¹": [360, 470, 550]}]}], "bonds_by_method_Å": {"mean from N#1 to N#2 and N#3": {"r²SCAN": 1.352, "HSE06": 1.323, "PBEsol": 1.353, "RPBE": 1.368}}, "host_crystal": {"primitive_cell_Å": ["0.0000 0.0000 -2.9061", "3.8027 -6.5865 0.0000", "-7.6055 0.0000 0.0000"], "supercell_matrices": {"84 sites": [[2, 1, 0], [2, -1, -1], [-2, 0, -1]]}}, "run_times": ["r²SCAN relaxation, force constants and local modes, in VASP, in the small cell (84 atoms): 2,445 s on 16 vCPUs (AMD EPYC).", "HSE06 relaxation and displacements, in VASP, in the small cell (84 atoms): 1,652 s on 16 vCPUs (AMD EPYC).", "PBEsol relaxation and displacements, in VASP, in the small cell (84 atoms): 220 s on 16 vCPUs (AMD EPYC).", "RPBE relaxation and displacements, in VASP, in the small cell (84 atoms): 259 s on 16 vCPUs (Intel Xeon).", "r²SCAN single point at another spin, in VASP, in the small cell (84 atoms): 110 s on 16 vCPUs (AMD EPYC)."]}